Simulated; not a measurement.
{"formula": "Ba3YInS6", "space_group": "R-3c", "property": "orbital make-up of the electronic states", "method": {"name": "r²SCAN+rVV10, with Löwdin's projections of the states", "program": "our DFT code", "known_error": "In our tests on 61 crystals, our DFT code and VASP agreed within 0.05 eV on a centre and 1 point on a share nine times in ten, but another choice of orbitals often changes a share by 10 to 60% of itself, and typically moves a centre by 0.1 eV, or by 0.3 for an early metal's d and 0.7 for a metal's p."}, "notes": ["Our DFT code projects the states on free atoms' orbitals, made orthogonal by Löwdin's method, and our own script averages over energy, so counts and shares are approximate.", "A shell's centre is the mean energy of the middle 80% of its filled states, over all its element's atoms, and its marks are the means around their 10% and 90% points. Its count includes its share of the bonds, so a formally empty shell has one too.", "Energies are from the valence-band top, and states are counted down to −17 eV. A shell may have gaps between its marks, so its centre is a mean and needn't be a level. Weight in a distant band can pull a mark far out, and the centre too.", "The shares of the highest filled and the lowest empty state are means over any states that are degenerate with them. Those within 0.3 eV can differ, since a flatter band nearby can outweigh that state.", "The rest of the states lies in shells that aren't named, such as most elements' outer s, or in no orbital, as between the atoms. Most metals' empty p shells aren't projected on, so their neighbours' counts and shares take in part of that weight.", "The empty d shell of Ba is projected on for the shares, and not for the counts.", "The d shells of Ba and Y are wide enough to take in part of the neighbours' states, so their weight in the filled states can be too high.", "These states are calculated without spin–orbit coupling, which would split Ba 5p and In 5p.", "The remaining notes are on the crystal's structure and ground state.", "The gap in r²SCAN+rVV10 is typically 20 to 30% too narrow, by our tests."], "values": {"filled_shells": {"Ba 5p": {"electrons_per_atom": 6.0, "centre_eV": -11.78, "lower_mark_eV": -12.6, "upper_mark_eV": -10.7}, "Y 4d": {"electrons_per_atom": 1.8, "centre_eV": null, "lower_mark_eV": null, "upper_mark_eV": -0.8}, "In 5s": {"electrons_per_atom": 0.9, "centre_eV": -5.99, "lower_mark_eV": -12.3, "upper_mark_eV": -4.6}, "In 5p": {"electrons_per_atom": 1.7, "centre_eV": null, "lower_mark_eV": null, "upper_mark_eV": -1.8}, "S 3p": {"electrons_per_atom": 5.1, "centre_eV": -1.41, "lower_mark_eV": -3.1, "upper_mark_eV": -0.3}}, "shares_within_0.3_eV_of_the_valence_band_top_percent": {"S 3p": 92, "Ba 5d": 4, "Y 4d": 1, "the rest": 3}, "shares_within_0.3_eV_of_the_conduction_band_bottom_percent": {"Ba 5d": 36, "Y 4d": 27, "In 5s": 16, "S 3p": 10, "the rest": 11}, "shares_of_the_highest_filled_state_percent": {"S 3p": 94, "Ba 5d": 2, "the rest": 3}, "shares_of_the_lowest_empty_state_percent": {"In 5s": 41, "S 3p": 11, "Y 4d": 9, "Ba 5d": 7, "the rest": 31}}, "structure": {"cell": {"a": 12.099, "c": 13.781}, "sites": [["Ba", "18e", 0.3812, 0, 0.25], ["Y", "6a", 0, 0, 0.25], ["In", "6b", 0, 0, 0], ["S", "36f", 0.0277, 0.1836, 0.3826]], "relaxed_in": "r²SCAN+rVV10", "starting_structure": "a guess, made by putting other elements into another crystal's structure, and relaxing or resizing it with learned potentials"}, "ground_state": {"method": "r²SCAN+rVV10", "program": "our DFT code", "energy_above_hull_meV_per_atom": 0, "magnetic_order": "none"}, "notes_on_the_results": {"notes": ["Part of Y 4d lies far down, among the s bands, which pull its lower mark down to −11.1 eV, and can pull its centre too, which comes out at −3.05 eV, so neither is given as a value.", "Part of In 5p lies far down, among the s bands, which pull its lower mark down to −12.4 eV, and can pull its centre too, which comes out at −6.07 eV, so neither is given as a value.", "The highest energy at which Ba 5p holds most of the states is −11.23 eV, with no empty range between that and the next filled states."]}, "run_times": {"this_property": ["Our DFT code, r²SCAN+rVV10 single point with density of states, 2 runs (22 atoms, 3×3×3 k-mesh, 7×7×7 k-mesh for the density of states): 31 to 50 s each on 16 vCPUs (AMD EPYC).", "Of these, the runs added for the analysis of the shells (methods run: r²SCAN+rVV10) used 8.3 vCPU-minutes.", "Of these, the runs added for the analysis of the band edges (methods run: r²SCAN+rVV10) used 13 vCPU-minutes.", "A calculation may also rest on runs that weren't added for it."]}}